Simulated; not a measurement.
{"material": "R-3c Ni₃C(01-12) on Cmcm MgTi₂O₅(001)", "family": "metals on semiconductors and insulators", "design": {"substrate": "MgTi2O5", "film": "Ni3C", "fit": 1}, "method": "One abrupt interface between two stoichiometric slabs in vacuum, at 0 K, with the film strained to the substrate. Indices are on the axes of each space group's standard setting. Each crystal was relaxed beforehand in r²SCAN+rVV10 in VASP. The learned potential PET-MAD ranked its faces and endings, and with D3 chose the arrangement, and but for magnetic metals and some other magnets set the film's thinning and inner displacements and each slab's far face, which DFT holds as they are. r²SCAN+rVV10 in our DFT code (PAW, 480 eV, dipole correction) relaxed up to 6 Å on each side of the interface, and the same atoms of each slab alone, for up to three pairs of endings. The values are those of the pair with the highest work of separation less the cost of its two cuts, which is the potential's less what the bare slabs gain in DFT. Band edges are those of the unstrained bulk crystals in HSE06, plus any spin–orbit shift from r²SCAN in VASP, lined up by the atoms' potentials in each slab's middle, and followed to the interface along any field there.", "check_against_measurements": {"summary": "The barriers were compared with published measurements on 249 pairs, whatever face was measured and with a pair's two barriers related by its measured gap, and were 0.45 eV off for electrons and 0.53 for holes (root mean square), with the largest misses on wide gaps. Their differences between two substrates under one metal beat predicting none, though for electrons only narrowly without the gaps of over 5 eV, but those between two metals on one substrate didn't: they were 0.44 eV off against 0.38, though 70% of those measured at 0.2 eV or more had the right sign. The works were compared with those of 62 pairs, mostly from liquid drops on ceramics or glass and then raised by 28% (the median by which the solid metals' calculated surface energies exceed their liquids' measured surface tensions), and were 0.76 J/m² too high on average, most of all on nitrides, SiC and diamond, and their differences were worse than predicting none (1.04 against 0.54 J/m²). The dipole is unchecked. Where two metals' barriers were calculated to differ by 0.65 eV or more, the measured difference was typically a third of that, so a ranking of metals is the calculation's, and may not hold in real contacts. The 25 electron barriers that were calculated at 0.6 eV or less, with 1.5 eV or more for holes, were 0.5 eV too low on average. About a fifth of the library was added after this comparison: most of its magnets, ordered alloys and semimetals, every crystal of over 24 atoms, and those with Pr, Nd or a noble gas. Eleven electron barriers with those metals, seven of them Cr's, were then 0.77 eV off, or 0.43 without Cr on BN, which was 2.2 eV too low. Three more were stopped unfinished.", "properties": {"electron barrier": {"bar": "missed, with an error in a change of substrate of 0.63 eV, against a bar of 0.40 and 1.31 for predicting no change", "least_change_taken_as_resolved": "0.65 eV"}, "hole barrier": {"bar": "missed, with an error in a change of substrate of 0.80 eV, against a bar of 0.40 and 1.71 for predicting no change", "least_change_taken_as_resolved": "0.8 eV"}}, "failed": {"a barrier's change between two metals on one substrate": "an error of 0.44 eV, against a bar of 0.40 and 0.38 for predicting no change", "work of separation": "an error in a change of 1.04 J/m², against a bar of 0.45 and 0.54 for predicting no change"}}, "known_limit": "Against measurements of liquid metals on crystals with a gap, this method's works of separation did worse than predicting no change. They are those of ideal, clean faces, and can be many times the measured ones, above all on diamond, SiC and nitrides. Our DFT code often warns that a k-mesh, which is shifted off Γ, lacks the crystal's symmetry. For 107 bulk crystals with that warning, the HSE06 gaps were within 0.1 eV of VASP's. Its effect on the slabs is untested.", "warnings": ["Nothing tests how far the two crystals would react in time, or whether this interface could be grown. Other faces, endings or oxygen contents can give very different values."], "substrate": {"formula": "MgTi2O5", "space_group": "Cmcm", "lattice_lengths_A": [3.732, 9.705, 9.969], "face": "(001)", "cells_in_the_ending": 1, "outer_planes_before_relaxing": "O, TiO at 0.5 Å, TiO at 1.8 Å, O at 2.3 Å", "on_the_relaxed_bare_face": "each element's outermost atom lies at a depth of 0.0 Å for O, 0.7 Å for Ti and 3.6 Å for Mg", "hse06_gap_eV": 4.45, "r2scan_rvv10_gap_without_spin_orbit_coupling_eV": 3.23, "spin_orbit_coupling_included": false, "bare_ionisation_energy_eV": 8.08, "bare_electron_affinity_eV": 3.63}, "film": {"formula": "Ni3C", "space_group": "R-3c", "lattice_lengths_A": [4.548, 4.548, 12.779], "face": "(01-12)", "cells_in_the_ending": 1, "outer_planes_before_relaxing": "Ni₂, Ni₂ at 1.1 Å, C₂ at 1.7 Å, Ni₂ at 2.3 Å", "on_the_relaxed_bare_face": "each element's outermost atom lies at a depth of 0.0 Å for Ni and 1.5 Å for C", "note": "The lattice lengths are the unstrained crystal's, and the bare levels the strained film's.", "bare_work_function_eV": 4.54}, "fit": "3 cells of Ni₃C(01-12) on 4 of MgTi₂O₅(001), with [01-1-1] along [1-10], in 72.4 Å² and 224 atoms; the film is strained by +4.1% and +1.9% in the plane and −2.0% along its normal", "values": {"electron_barrier_eV": 0.77, "hole_barrier_eV": 3.68, "work_of_separation_J_per_m2": 1.71, "shortest_distance_across_A": 1.82, "interface_dipole_eV": 0.14}, "standard_errors": {}, "definitions": {"electron_barrier_eV": "The substrate's conduction edge less the Fermi level.", "hole_barrier_eV": "The Fermi level less the substrate's valence edge.", "work_of_separation_J_per_m2": "The energy to part the interface into two relaxed slabs, with the film still strained.", "shortest_distance_across_A": "The shortest distance between an atom of the substrate and one of the film.", "interface_dipole_eV": "How far joining raises the film's levels against the substrate's, from where a common vacuum level puts them."}, "search": ["the learned potential PET-MAD, with D3's dispersion, relaxed 64 placings of 4 pairs of endings, and has a work of separation of 1.81 J/m² for this one", "MgTi₂O₅ ends, before relaxing and in one cell of its face, in O, TiO at 0.5 Å, TiO at 1.8 Å, O at 2.3 Å", "Ni₃C ends, before relaxing and in one cell of its face, in Ni₂, Ni₂ at 1.1 Å, C₂ at 1.7 Å, Ni₂ at 2.3 Å"], "other_endings": ["in the same DFT with MgTi₂O₅ ending in MgO, O at 1.4 Å, TiO at 1.8 Å, which ranks 0.27 J/m² behind: electron barrier 0.95 eV, hole barrier 3.50 eV, dipole +1.80 eV and work of separation 1.43 J/m², with a bare ionisation energy of 6.24 eV for MgTi₂O₅ and Ni–O nearest across (its joined cell's furthest atom, of Ni, moved 0.72 Å)", "in the same DFT with MgTi₂O₅ ending in MgO, O at 1.4 Å, TiO at 1.8 Å and Ni₃C ending in Ni₂, C₂ at 0.6 Å, Ni₂ at 1.2 Å, Ni₂ at 2.3 Å, which ranks 0.62 J/m² behind: electron barrier 1.69 eV, hole barrier 2.76 eV, dipole +1.50 eV and work of separation 1.08 J/m², with a bare ionisation energy of 6.24 eV for MgTi₂O₅, a bare work function of 4.98 eV for Ni₃C and Ni–O nearest across (its joined cell's furthest atom, of Ni, moved 0.46 Å)"], "bonding": "shortest distance across 1.82 Å (Ni–O, the film's atom first); contacts within 1.17 times their covalent radii and 0.7 Å of both atoms' shortest: Ni–O 9.7 per nm² at 1.82–2.22 Å, Ni–Ti 5.5 per nm² at 2.48–3.20 Å", "structure": {"cell_A": [[-1.866, 4.853, 0.0], [-13.061, -4.853, 0.0], [0.0, 0.0, 44.8]], "symbols": "Mg O O Ti O O Ti O Mg O O Ti O O Ti O Mg O O Ti O O Ti O Mg O O Ti O O Ti O Mg O O Ti O O Ti O Mg O O Ti O O Ti O Mg O O Ti O O Ti O Mg O O Ti O O Ti O Mg O O Ti O O Ti O Mg O O Ti O O Ti O Mg O O Ti O O Ti O Mg O O Ti O O Ti O Mg O O Ti O O Ti O Mg O O Ti O O Ti O Mg O O Ti O O Ti O Mg O O Ti O O Ti O Ni Ni C C Ni Ni Ni Ni Ni Ni C C Ni Ni Ni Ni Ni Ni C C Ni Ni Ni Ni Ni Ni C C Ni Ni Ni Ni Ni Ni C C Ni Ni Ni Ni Ni Ni C C Ni Ni Ni Ni Ni Ni C C Ni Ni Ni Ni Ni Ni C C Ni Ni Ni Ni Ni Ni C C Ni Ni Ni Ni Ni Ni C C Ni Ni Ni Ni Ni Ni C C Ni Ni Ni Ni Ni Ni C C Ni Ni Ni Ni", "substrate_atoms": 128, "positions_from_the_learned_potential_A": [[-7.46, 2.02, 6.68], [-7.46, -2.23, 6.56], [-7.46, 0.44, 7.77], [-7.46, -1.31, 8.25], [-5.6, -1.78, 8.41], [-9.33, 1.78, 9.59], [-7.46, 1.26, 9.65], [-7.46, -0.45, 10.1], [-7.46, -1.91, 11.46], [-7.46, 2.12, 11.46], [-7.46, -0.46, 12.82], [-7.46, 1.29, 13.28], [-9.33, 1.81, 13.33], [-5.6, -1.81, 14.57], [-7.46, -1.29, 14.62], [-7.46, 0.46, 15.08], [-7.46, 1.91, 16.44], [-7.46, -2.12, 16.44], [-7.46, 0.46, 17.8], [-7.46, -1.29, 18.27], [-5.6, -1.81, 18.31], [-9.33, 1.81, 19.56], [-7.46, 1.29, 19.6], [-7.46, -0.46, 20.07], [-7.45, -1.86, 21.47], [-7.5, 2.07, 21.51], [-7.48, -0.49, 22.94], [-7.44, 1.27, 23.34], [-9.32, 1.76, 23.49], [-5.52, -1.91, 24.6], [-7.4, -1.35, 24.76], [-7.05, 0.37, 25.25], [-3.73, 2.02, 6.68], [-5.6, 2.63, 6.56], [-3.73, 0.44, 7.77], [-3.73, -1.31, 8.25], [-3.73, 3.07, 8.41], [-5.6, 1.78, 9.59], [-3.73, 1.26, 9.65], [-3.73, -0.45, 10.1], [-5.6, 2.95, 11.46], [-3.73, 2.12, 11.46], [-3.73, -0.46, 12.82], [-3.73, 1.29, 13.28], [-5.6, 1.81, 13.33], [-3.73, 3.04, 14.57], [-3.73, -1.29, 14.62], [-3.73, 0.46, 15.08], [-3.73, 1.91, 16.44], [-5.6, 2.74, 16.44], [-3.73, 0.46, 17.8], [-3.73, -1.29, 18.27], [-3.73, 3.04, 18.31], [-5.6, 1.81, 19.56], [-3.73, 1.29, 19.6], [-3.73, -0.46, 20.07], [-5.62, 2.93, 21.4], [-3.73, 2.13, 21.42], [-3.75, -0.46, 22.75], [-3.74, 1.3, 23.24], [-5.59, 1.8, 23.25], [-3.72, 3.04, 24.45], [-3.65, -1.29, 24.48], [-3.83, 0.46, 25.01], [-13.06, -2.83, 6.68], [-1.86, 2.63, 6.56], [-13.06, -4.42, 7.77], [-1.87, 3.54, 8.25], [-13.06, -1.78, 8.41], [-1.87, 1.78, 9.59], [-13.06, -3.59, 9.65], [-1.87, 4.4, 10.1], [-1.87, 2.95, 11.46], [-13.06, -2.74, 11.46], [-1.87, 4.4, 12.82], [-13.06, -3.56, 13.28], [-1.87, 1.81, 13.33], [-13.06, -1.81, 14.57], [-1.87, 3.56, 14.62], [-13.06, -4.4, 15.08], [-13.06, -2.95, 16.44], [-1.87, 2.74, 16.44], [-13.06, -4.4, 17.8], [-1.87, 3.56, 18.27], [-13.06, -1.81, 18.31], [-1.87, 1.81, 19.56], [-13.06, -3.56, 19.6], [-1.87, 4.4, 20.07], [-1.85, 2.93, 21.38], [-13.05, -2.73, 21.44], [-1.73, 4.41, 22.72], [-13.02, -3.56, 23.25], [-1.86, 1.78, 23.24], [-13.1, -1.88, 24.62], [-1.89, 3.5, 24.4], [-13.14, -4.44, 24.99], [-9.33, -2.83, 6.68], [-11.19, -2.23, 6.56], [-11.2, 0.44, 7.77], [-11.2, -1.31, 8.25], [-9.33, -1.78, 8.41], [-11.2, -3.07, 9.59], [-11.19, 1.26, 9.65], [-11.19, -0.45, 10.1], [-11.19, -1.91, 11.46], [-9.33, -2.74, 11.46], [-11.19, -0.46, 12.82], [-11.19, 1.29, 13.28], [-11.19, -3.04, 13.33], [-9.33, -1.81, 14.57], [-11.19, -1.29, 14.62], [-11.19, 0.46, 15.08], [-9.33, -2.95, 16.44], [-11.19, -2.12, 16.44], [-11.19, 0.46, 17.8], [-11.19, -1.29, 18.27], [-9.33, -1.81, 18.31], [-11.19, -3.04, 19.56], [-11.19, 1.29, 19.6], [-11.19, -0.46, 20.07], [-11.19, -1.88, 21.43], [-9.3, -2.71, 21.47], [-11.18, -0.41, 22.8], [-11.19, 1.33, 23.26], [-11.2, -2.95, 23.31], [-9.35, -1.64, 24.6], [-11.25, -1.26, 24.6], [-11.47, 0.53, 24.99], [-3.74, 3.71, 38.23], [-3.56, 1.0, 38.24], [-3.7, -0.83, 37.97], [-6.75, 0.8, 37.97], [-5.46, -0.47, 37.47], [-5.67, 2.22, 37.46], [-3.24, 2.36, 36.26], [-3.02, -0.32, 36.26], [-5.16, 0.91, 35.2], [-4.97, -1.79, 35.21], [-6.95, 1.26, 34.63], [-3.86, -0.36, 34.64], [-4.4, 3.23, 34.09], [-2.74, 1.07, 34.08], [-4.71, -0.39, 33.01], [-6.29, 1.8, 33.01], [-2.24, -0.24, 31.91], [-3.9, 1.92, 31.92], [-4.03, 0.12, 31.35], [-7.14, 1.73, 31.36], [-5.82, 0.48, 30.82], [-6.04, 3.17, 30.79], [-3.67, 3.31, 29.74], [-3.42, 0.66, 29.69], [-5.56, 1.84, 28.59], [-5.34, -0.83, 28.64], [-7.34, 2.18, 28.07], [-4.24, 0.61, 27.97], [-2.98, -0.77, 27.61], [-3.04, 2.04, 27.59], [-5.16, 0.58, 26.41], [-6.96, 2.83, 26.44], [-12.44, 0.47, 38.23], [-12.26, -2.23, 38.24], [-12.4, -4.07, 37.97], [-2.4, 2.42, 37.97], [-1.1, 1.15, 37.47], [-14.37, -1.02, 37.46], [-11.95, -0.88, 36.26], [-11.73, -3.56, 36.26], [-13.87, -2.33, 35.2], [-0.61, -0.17, 35.21], [-2.6, 2.88, 34.63], [-12.57, -3.6, 34.64], [-13.1, -0.0, 34.09], [-11.45, -2.16, 34.08], [-13.42, -3.63, 33.01], [-1.94, 3.42, 33.01], [-10.94, -3.48, 31.91], [-12.61, -1.32, 31.92], [-12.75, -3.13, 31.38], [-2.8, 3.35, 31.36], [-1.49, 2.08, 30.84], [-14.74, -0.07, 30.82], [-12.35, 0.03, 29.76], [-12.07, -2.59, 29.77], [-14.25, -1.4, 28.69], [-1.03, 0.83, 28.68], [-3.02, 3.86, 28.08], [-12.92, -2.64, 28.11], [-11.57, -3.94, 27.73], [-11.67, -1.27, 27.65], [-13.51, -2.4, 26.42], [-2.14, 4.48, 26.65], [-8.09, 2.09, 38.23], [-7.91, -0.62, 38.24], [-8.05, -2.45, 37.97], [-11.1, -0.81, 37.97], [-9.81, -2.09, 37.47], [-10.02, 0.6, 37.46], [-7.6, 0.74, 36.26], [-7.38, -1.94, 36.26], [-9.52, -0.71, 35.2], [-9.32, -3.41, 35.21], [-11.3, -0.36, 34.63], [-8.21, -1.98, 34.64], [-8.75, 1.61, 34.09], [-7.1, -0.55, 34.08], [-9.07, -2.01, 33.01], [-10.65, 0.18, 33.01], [-6.59, -1.86, 31.91], [-8.25, 0.3, 31.92], [-8.37, -1.5, 31.36], [-11.49, 0.11, 31.38], [-10.18, -1.17, 30.86], [-10.36, 1.54, 30.85], [-7.98, 1.65, 29.72], [-7.71, -0.96, 29.73], [-9.83, 0.19, 28.74], [-9.66, -2.52, 28.74], [-11.62, 0.55, 28.12], [-8.59, -1.07, 28.09], [-7.29, -2.34, 27.61], [-7.52, 0.36, 27.41], [-9.36, -1.45, 26.48], [-10.71, 0.87, 26.61]], "relaxed_positions_A": [[-7.46, 2.02, 6.68], [-7.46, -2.23, 6.56], [-7.46, 0.44, 7.77], [-7.46, -1.31, 8.25], [-5.6, -1.78, 8.41], [-9.33, 1.78, 9.59], [-7.46, 1.26, 9.65], [-7.46, -0.45, 10.1], [-7.46, -1.91, 11.46], [-7.46, 2.12, 11.46], [-7.46, -0.46, 12.82], [-7.46, 1.29, 13.28], [-9.33, 1.81, 13.33], [-5.6, -1.81, 14.57], [-7.46, -1.29, 14.62], [-7.46, 0.46, 15.08], [-7.46, 1.91, 16.44], [-7.46, -2.12, 16.44], [-7.46, 0.46, 17.8], [-7.46, -1.29, 18.27], [-5.6, -1.81, 18.31], [-9.33, 1.81, 19.56], [-7.46, 1.29, 19.6], [-7.46, -0.46, 20.07], [-7.45, -1.89, 21.45], [-7.49, 2.07, 21.47], [-7.53, -0.5, 22.9], [-7.44, 1.25, 23.32], [-9.31, 1.77, 23.45], [-5.52, -1.92, 24.61], [-7.39, -1.33, 24.7], [-6.99, 0.38, 25.13], [-3.73, 2.02, 6.68], [-5.6, 2.63, 6.56], [-3.73, 0.44, 7.77], [-3.73, -1.31, 8.25], [-3.73, 3.07, 8.41], [-5.6, 1.78, 9.59], [-3.73, 1.26, 9.65], [-3.73, -0.45, 10.1], [-5.6, 2.95, 11.46], [-3.73, 2.12, 11.46], [-3.73, -0.46, 12.82], [-3.73, 1.29, 13.28], [-5.6, 1.81, 13.33], [-3.73, 3.04, 14.57], [-3.73, -1.29, 14.62], [-3.73, 0.46, 15.08], [-3.73, 1.91, 16.44], [-5.6, 2.74, 16.44], [-3.73, 0.46, 17.8], [-3.73, -1.29, 18.27], [-3.73, 3.04, 18.31], [-5.6, 1.81, 19.56], [-3.73, 1.29, 19.6], [-3.73, -0.46, 20.07], [-5.61, 2.91, 21.39], [-3.73, 2.12, 21.4], [-3.77, -0.46, 22.73], [-3.75, 1.3, 23.25], [-5.59, 1.8, 23.21], [-3.73, 3.05, 24.42], [-3.67, -1.29, 24.45], [-3.86, 0.45, 25.0], [-13.06, -2.83, 6.68], [-1.86, 2.63, 6.56], [-13.06, -4.42, 7.77], [-1.87, 3.54, 8.25], [-13.06, -1.78, 8.41], [-1.87, 1.78, 9.59], [-13.06, -3.59, 9.65], [-1.87, 4.4, 10.1], [-1.87, 2.95, 11.46], [-13.06, -2.74, 11.46], [-1.87, 4.4, 12.82], [-13.06, -3.56, 13.28], [-1.87, 1.81, 13.33], [-13.06, -1.81, 14.57], [-1.87, 3.56, 14.62], [-13.06, -4.4, 15.08], [-13.06, -2.95, 16.44], [-1.87, 2.74, 16.44], [-13.06, -4.4, 17.8], [-1.87, 3.56, 18.27], [-13.06, -1.81, 18.31], [-1.87, 1.81, 19.56], [-13.06, -3.56, 19.6], [-1.87, 4.4, 20.07], [-1.85, 2.91, 21.38], [-13.05, -2.75, 21.42], [-1.72, 4.39, 22.71], [-13.03, -3.59, 23.26], [-1.86, 1.75, 23.24], [-13.09, -1.87, 24.62], [-1.89, 3.49, 24.39], [-13.12, -4.45, 24.98], [-9.33, -2.83, 6.68], [-11.19, -2.23, 6.56], [-11.2, 0.44, 7.77], [-11.2, -1.31, 8.25], [-9.33, -1.78, 8.41], [-11.2, -3.07, 9.59], [-11.19, 1.26, 9.65], [-11.19, -0.45, 10.1], [-11.19, -1.91, 11.46], [-9.33, -2.74, 11.46], [-11.19, -0.46, 12.82], [-11.19, 1.29, 13.28], [-11.19, -3.04, 13.33], [-9.33, -1.81, 14.57], [-11.19, -1.29, 14.62], [-11.19, 0.46, 15.08], [-9.33, -2.95, 16.44], [-11.19, -2.12, 16.44], [-11.19, 0.46, 17.8], [-11.19, -1.29, 18.27], [-9.33, -1.81, 18.31], [-11.19, -3.04, 19.56], [-11.19, 1.29, 19.6], [-11.19, -0.46, 20.07], [-11.19, -1.9, 21.43], [-9.31, -2.72, 21.44], [-11.2, -0.42, 22.79], [-11.19, 1.33, 23.26], [-11.2, -2.97, 23.3], [-9.36, -1.64, 24.61], [-11.24, -1.25, 24.56], [-11.41, 0.53, 24.98], [-3.76, 3.72, 38.26], [-3.58, 1.02, 38.28], [-3.72, -0.82, 38.01], [-6.77, 0.82, 38.0], [-5.48, -0.45, 37.51], [-5.69, 2.24, 37.5], [-3.26, 2.37, 36.3], [-3.04, -0.3, 36.3], [-5.18, 0.93, 35.24], [-4.99, -1.77, 35.25], [-6.97, 1.28, 34.67], [-3.88, -0.34, 34.67], [-4.42, 3.25, 34.13], [-2.76, 1.09, 34.11], [-4.73, -0.38, 33.04], [-6.31, 1.82, 33.04], [-2.26, -0.22, 31.95], [-3.92, 1.94, 31.96], [-4.05, 0.13, 31.38], [-7.15, 1.75, 31.4], [-5.84, 0.49, 30.83], [-6.06, 3.18, 30.82], [-3.66, 3.32, 29.76], [-3.44, 0.67, 29.72], [-5.56, 1.87, 28.6], [-5.36, -0.8, 28.64], [-7.35, 2.2, 28.12], [-4.24, 0.64, 27.98], [-2.98, -0.74, 27.67], [-3.03, 2.05, 27.63], [-5.19, 0.57, 26.43], [-6.97, 2.78, 26.46], [-12.46, 0.49, 38.26], [-12.28, -2.22, 38.28], [-12.42, -4.05, 38.01], [-2.42, 2.44, 38.0], [-1.12, 1.17, 37.51], [-14.39, -1.0, 37.5], [-11.97, -0.86, 36.3], [-11.75, -3.54, 36.3], [-13.89, -2.31, 35.24], [-0.64, -0.15, 35.25], [-2.62, 2.9, 34.67], [-12.59, -3.58, 34.67], [-13.13, 0.01, 34.13], [-11.47, -2.15, 34.11], [-13.44, -3.61, 33.04], [-1.96, 3.44, 33.04], [-10.97, -3.46, 31.95], [-12.63, -1.3, 31.96], [-12.77, -3.11, 31.41], [-2.81, 3.37, 31.4], [-1.51, 2.09, 30.87], [-14.76, -0.07, 30.85], [-12.35, 0.05, 29.8], [-12.09, -2.6, 29.8], [-14.24, -1.37, 28.7], [-1.03, 0.84, 28.71], [-3.01, 3.88, 28.1], [-12.92, -2.64, 28.13], [-11.57, -3.92, 27.74], [-11.65, -1.26, 27.73], [-13.48, -2.34, 26.46], [-2.16, 4.48, 26.65], [-8.11, 2.11, 38.26], [-7.93, -0.6, 38.28], [-8.07, -2.43, 38.01], [-11.12, -0.8, 38.0], [-9.83, -2.07, 37.51], [-10.04, 0.62, 37.5], [-7.62, 0.76, 36.3], [-7.4, -1.92, 36.3], [-9.54, -0.69, 35.24], [-9.34, -3.39, 35.25], [-11.33, -0.34, 34.67], [-8.23, -1.96, 34.67], [-8.77, 1.63, 34.13], [-7.12, -0.53, 34.11], [-9.09, -1.99, 33.04], [-10.67, 0.2, 33.04], [-6.61, -1.84, 31.95], [-8.27, 0.32, 31.96], [-8.4, -1.49, 31.41], [-11.51, 0.12, 31.42], [-10.2, -1.16, 30.9], [-10.38, 1.55, 30.89], [-7.99, 1.68, 29.77], [-7.73, -0.96, 29.78], [-9.83, 0.22, 28.79], [-9.65, -2.5, 28.77], [-11.63, 0.57, 28.17], [-8.6, -1.05, 28.12], [-7.3, -2.35, 27.68], [-7.48, 0.37, 27.59], [-9.33, -1.46, 26.51], [-10.73, 0.86, 26.64]], "largest_force_eV_per_A": 0.048}, "run_times": ["structure search with the learned potential PET-MAD and D3 (224 atoms): 478 s on 16 vCPUs (Intel Xeon).", "r²SCAN+rVV10 potentials and edges of a bulk crystal in our DFT code (16 atoms): 15 s on 16 vCPUs (Intel Xeon).", "HSE06 band edges of a bulk crystal in our DFT code (16 atoms): 21 s on 16 vCPUs (Intel Xeon).", "r²SCAN+rVV10 relaxation of a slab in our DFT code, 7 runs (96 to 224 atoms): 193 to 2,608 s each on 16 vCPUs (Intel Xeon).", "r²SCAN+rVV10 single point of a slab in our DFT code, 7 runs (96 to 224 atoms): 147 to 1,293 s each on 16 vCPUs (Intel Xeon)."]}